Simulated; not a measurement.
{"title": "Ordered monolayers of R–SO₃H (R = 1H,1H,2H,2H-perfluorodecyl) on bare Ag(111)", "method": "Plane-wave PAW DFT in VASP 6.6.1, at 0 K with no vibrations. rev-vdW-DF2 relaxed the structures, and r²SCAN+rVV10, optB88-vdW and BEEF-vdW are single points on those. The three vdW-DFs use VASP's recommended PAW datasets at 500 eV, and r²SCAN+rVV10 harder ones at 600 eV. The single points have real-space projectors, a dipole correction and on a metal a finer mesh of k-points than the relaxations. Smearing is Gaussian, of 0.15 eV on a metal and otherwise 0.03, and energies are extrapolated to none. At each density, rigid molecules with extended chains were packed from random starts, the learned potential PET-MAD-S with D3 relaxed and varied the best of those, and DFT relaxed the lowest few. The free molecule is the lowest of up to four conformers, with its chain extended.", "known_errors": "This kind of calculation missed our marks against measured monolayers, each of which was compared at its measured density, or else at the one with the lowest energy per molecule. For 33 layers the change of work function was off by 0.5 to 0.6 eV (69 to 87%, by the functional), mostly too negative, which is about as poor as guessing one value. Only 8 of those were measured from a clean face, and there rev-vdW-DF2 was off by 0.4 eV (56%). The tilts of 22 were off by 23° (109%), mostly too large. The thicknesses of 13 were off by 18%, and the densities of 18 by 19%, both mostly too small. The energies are unchecked. A second, harder search of 55 random layers found a packing over 0.1 eV lower for 3 of them, by up to 0.3 eV (16%). It moved their changes of work function, which depend strongly on the packing, by about 0.14 eV (12%) on average, and by up to 1.6 eV. Finer k-points moved 16 layers' energies by at most 0.02 eV (0.3% on average). The layer is a perfect crystal with at most three molecules in its cell, on a flat face. So small a cell can space the heads unevenly, which overstates a layer's crowding. A real layer has disordered chains, domains and pinholes, and may rebuild the face, as thiolates do on Cu, Ag and Au by binding adatoms. The search started from the stated form of the head, with acidic protons free to move, so another form may be lower. No barrier to forming the layer, or to its falling apart, was calculated. The energies leave out the entropy that a gas loses on binding, and any solvent, so they don't by themselves say which density forms. ", "face": {"name": "bare Ag(111)", "made": "The slab was cut from the bulk crystal, with 4 atomic layers. The lowest 2 are held at the bulk's places. It keeps the lattice constants of r²SCAN+rVV10, and was relaxed again in each layer's own cell."}, "molecule": {"formula": "C₁₀H₅F₁₇O₃S", "smiles": "OS(=O)(=O)CCC(F)(F)C(F)(F)C(F)(F)C(F)(F)C(F)(F)C(F)(F)C(F)(F)C(F)(F)F", "R": "1H,1H,2H,2H-perfluorodecyl"}, "equation": "R–SO₃H → RSO₃* + ½ H₂", "notation": "* marks what is on the face, and a negative energy is downhill from the clean face and the gas. A tilt is from the face's normal, and the thickness runs from the clean face's highest atom to each molecule's highest, both other than H, and is averaged over the cell's molecules. The change of work function is that of the vacuum level over the face, against that under the slab.", "layers": [{"molecules_per_nm²": 3.47, "area_per_molecule_Å²": 28.8, "molecules_in_the_cell": 1, "k_points": "7×8", "energy_of_the_equation_per_molecule_eV": {"rev-vdW-DF2": -1.54, "r²SCAN+rVV10": -2.08, "optB88-vdW": -2.2, "BEEF-vdW": -1.51}, "energy_per_area_in_rev-vdW-DF2_eV_per_nm²": -5.3, "change_of_work_function_eV": {"rev-vdW-DF2": 0.95, "r²SCAN+rVV10": 1.01, "optB88-vdW": 0.99, "BEEF-vdW": 1.2}, "work_function_of_the_clean_slab_eV": {"rev-vdW-DF2": 4.81, "r²SCAN+rVV10": 4.56, "optB88-vdW": 4.82, "BEEF-vdW": 4.68}, "tilt_of_each_tail_degrees": [35], "thickness_Å": 15.0, "gauche_bonds_within_the_cell's_tails": 0, "each_molecule's_bonds_to_the_face_Å": ["O–Ag 2.32, O–Ag 2.34, O–Ag 2.37"], "packings_relaxed_with_the_potential": 74, "DFT's_other_packings_above_it_eV_per_molecule": [0.02, 0.12]}, {"molecules_per_nm²": 2.78, "area_per_molecule_Å²": 36.0, "molecules_in_the_cell": 1, "k_points": "6×9", "energy_of_the_equation_per_molecule_eV": {"rev-vdW-DF2": -1.48, "r²SCAN+rVV10": -1.97, "optB88-vdW": -2.09, "BEEF-vdW": -1.5}, "energy_per_area_in_rev-vdW-DF2_eV_per_nm²": -4.1, "change_of_work_function_eV": {"rev-vdW-DF2": 0.92, "r²SCAN+rVV10": 0.95, "optB88-vdW": 0.95, "BEEF-vdW": 1.12}, "work_function_of_the_clean_slab_eV": {"rev-vdW-DF2": 4.77, "r²SCAN+rVV10": 4.53, "optB88-vdW": 4.79, "BEEF-vdW": 4.65}, "tilt_of_each_tail_degrees": [48], "thickness_Å": 13.2, "gauche_bonds_within_the_cell's_tails": 0, "each_molecule's_bonds_to_the_face_Å": ["O–Ag 2.30, O–Ag 2.32, O–Ag 2.48"], "packings_relaxed_with_the_potential": 80, "DFT's_other_packings_above_it_eV_per_molecule": [0.03, 0.11]}, {"molecules_per_nm²": 2.32, "area_per_molecule_Å²": 43.2, "molecules_in_the_cell": 1, "k_points": "5×8", "energy_of_the_equation_per_molecule_eV": {"rev-vdW-DF2": -1.37, "r²SCAN+rVV10": -1.83, "optB88-vdW": -1.94, "BEEF-vdW": -1.36}, "energy_per_area_in_rev-vdW-DF2_eV_per_nm²": -3.2, "change_of_work_function_eV": {"rev-vdW-DF2": 0.82, "r²SCAN+rVV10": 0.84, "optB88-vdW": 0.84, "BEEF-vdW": 0.99}, "work_function_of_the_clean_slab_eV": {"rev-vdW-DF2": 4.78, "r²SCAN+rVV10": 4.53, "optB88-vdW": 4.8, "BEEF-vdW": 4.65}, "tilt_of_each_tail_degrees": [56], "thickness_Å": 11.8, "gauche_bonds_within_the_cell's_tails": 0, "each_molecule's_bonds_to_the_face_Å": ["O–Ag 2.26, O–Ag 2.31"], "packings_relaxed_with_the_potential": 80, "DFT's_other_packings_above_it_eV_per_molecule": [0.0, 0.01]}], "between_the_densities": {"molecules_per_nm²_with_the_lowest_energy_per_molecule": {"rev-vdW-DF2": 3.47, "r²SCAN+rVV10": 3.47, "optB88-vdW": 3.47, "BEEF-vdW": 3.47}, "one_density_is_within_0.05_eV_of_the_lowest_in_every_method": true, "energy_of_each_added_molecule_eV": {"from 2.32 to 2.78 per nm²": {"rev-vdW-DF2": -2.0, "r²SCAN+rVV10": -2.7, "optB88-vdW": -2.8, "BEEF-vdW": -2.2}, "from 2.78 to 3.47 per nm²": {"rev-vdW-DF2": -1.8, "r²SCAN+rVV10": -2.5, "optB88-vdW": -2.7, "BEEF-vdW": -1.5}}, "note": "An added molecule's energy is a small difference between two layers, which magnifies their errors several times."}, "structure_of_one_layer": {"molecules_per_nm²": 3.47, "cell_Å": [[-5.765, 0.0, 0.0], [0.0, -4.993, 0.0], [0.0, 0.0, 42.0]], "atoms_Å": ["Ag -2.88 -3.33 1.00 held", "Ag -1.44 -4.16 3.35 held", "Ag -0.00 -4.99 5.72", "Ag -4.35 -0.83 8.06", "Ag 0.00 -3.33 1.00 held", "Ag -4.32 -4.16 3.35 held", "Ag -2.88 -4.98 5.73", "Ag -1.42 -0.83 8.07", "Ag -1.44 -0.83 1.00 held", "Ag 0.00 -1.66 3.35 held", "Ag -4.32 -2.48 5.72", "Ag -2.88 -3.29 8.04", "Ag -4.32 -0.83 1.00 held", "Ag -2.88 -1.66 3.35 held", "Ag -1.45 -2.48 5.73", "Ag -0.00 -3.32 8.03", "O -1.64 -0.62 10.43", "S -2.91 0.05 10.78", "O -2.95 1.47 10.34", "O -4.12 -0.70 10.38", "C -2.95 0.13 12.56", "C -4.27 0.72 13.05", "C -4.13 1.11 14.51", "F -3.62 0.06 15.23", "F -3.23 2.16 14.62", "C -5.47 1.56 15.17", "F -5.92 2.67 14.49", "F -6.38 0.55 14.99", "C -5.39 1.90 16.71", "F -4.93 0.80 17.36", "F -4.50 2.92 16.86", "C -6.75 2.33 17.37", "F -7.64 1.31 17.21", "F -7.22 3.44 16.73", "C -6.64 2.65 18.91", "F -5.75 3.67 19.07", "F -6.18 1.54 19.55", "C -8.00 3.07 19.59", "F -8.46 4.20 18.98", "F -8.91 2.07 19.42", "C -7.89 3.36 21.13", "F -7.01 4.38 21.33", "F -7.45 2.25 21.77", "C -9.24 3.78 21.81", "F -9.76 4.89 21.25", "F -10.15 2.79 21.75", "F -8.98 4.04 23.12", "H -2.79 -0.90 12.93", "H -2.09 0.75 12.84", "H -4.53 1.62 12.47", "H -5.09 -0.01 12.94"]}, "run_times": ["rev-vdW-DF2 relaxation of a molecule in VASP, with the learned potential PET-MAD-S choosing the steps, 3 runs (36 atoms): 554 to 1,291 s each on 32 vCPUs (AMD EPYC).", "single points of a molecule in VASP, in rev-vdW-DF2, optB88-vdW, BEEF-vdW (36 atoms): 1,272 s on 32 vCPUs (AMD EPYC).", "single points of a molecule in VASP, in r²SCAN+rVV10 (36 atoms): 409 s on 32 vCPUs (Intel Xeon).", "rev-vdW-DF2 relaxation of a molecule in VASP, with the learned potential PET-MAD-S choosing the steps (2 atoms): 160 s on 8 vCPUs (AMD EPYC).", "single points of a molecule in VASP, in rev-vdW-DF2, optB88-vdW, BEEF-vdW (2 atoms): 206 s on 8 vCPUs (AMD EPYC).", "single points of a molecule in VASP, in r²SCAN+rVV10 (2 atoms): 183 s on 8 vCPUs (AMD EPYC).", "search over packings with the learned potential PET-MAD-S and D3, 3 runs (51 to 59 atoms): 256 to 303 s each on 16 vCPUs (AMD EPYC, Intel Xeon).", "rev-vdW-DF2 relaxation in VASP, with the learned potential PET-MAD-S choosing the steps, 9 runs (51 to 59 atoms): 982 to 3,826 s each on 32 vCPUs (AMD EPYC, Intel Xeon).", "rev-vdW-DF2 relaxation in VASP, with the learned potential PET-MAD-S choosing the steps, 8 runs (16 to 24 atoms): 478 to 1,171 s each on 16 vCPUs (AMD EPYC).", "single points in VASP, in rev-vdW-DF2, optB88-vdW, BEEF-vdW, 5 runs (51 to 59 atoms): 1,378 to 2,048 s each on 32 vCPUs (AMD EPYC, Intel Xeon).", "single points in VASP, in rev-vdW-DF2, optB88-vdW, BEEF-vdW, 5 runs (16 to 24 atoms): 939 to 2,822 s each on 16 vCPUs (AMD EPYC).", "single points in VASP, in r²SCAN+rVV10, 6 runs (16 to 59 atoms): 882 to 5,621 s each on 32 vCPUs (AMD EPYC).", "single points in VASP, in rev-vdW-DF2, with spin, 3 runs (51 to 59 atoms): 644 to 2,526 s each on 32 vCPUs (AMD EPYC)."]}